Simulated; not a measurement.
{"reaction": "Ni(EtCp)2 + H → Ni(cyclo[C(CHCH3)CHCHCHCH])(EtCp) + H2", "what": "Abstraction in the gas: H takes H from C.", "abbreviations": {"EtCp": "ethylcyclopentadienyl, C7H9"}, "about": "One reaction of two uncharged molecules in the gas. The first is a precursor for atomic layer or chemical vapour deposition, a fragment of one or the product of its earlier exchanges, and the other a co-reactant, etchant, by-product or radical that it may meet. Such reactions run where doses overlap, and are only analogues of those on a surface. The reaction was listed by rule, so the same pair may react faster in another way, and its molecules may never have been made. Each is taken as a monomer, though some, such as BH3 and many of Al's, dimerise. Formulas show which atoms are joined, and no multiple bonds.", "method": {"program": "PySCF 2.15.1, in Gaussian basis sets with density fitting. Elements beyond Kr have scalar-relativistic core potentials, and lighter ones no relativity.", "search": "The learned potential OrbMol-v2 searched each molecule's shapes, conformers and spins. It sought the path from random guesses with the bonds half made, and by drawing the free molecules together, and followed each saddle down on both sides. Isomers of one complex are taken to interconvert freely.", "structures": "The lowest few forms of each molecule and the lowest path's saddles were relaxed in ωB97X-D3(BJ), in def2-TZVP with def2-SVP on C and H. So were that path's intermediates, and the reactants' complex and the deepest one where the potential binds them by over 34 kJ/mol, in one whole spin. That functional also gave the harmonic vibrations (by finite differences), the dipoles, the Mayer bond orders and the Hirshfeld charges, whose free atoms are spherical, spin-restricted Hartree–Fock ones.", "energies": "Single points on those structures in def2-TZVPD, with no counterpoise correction. ωB97M-V is the main method, and each molecule has the spin that is lowest in it. Open shells are unrestricted, and so is a singlet saddle, pair's complex or molecule with a partly filled d shell, where ωB97X-D3(BJ) finds that lower. Those states were tested for stability only in that functional, from which the others start. The d⁰ molecules of Cr, Ru and Os were tested too, unless a doubt says otherwise, but are taken as open shells only where all four functionals prefer that by 8 kJ/mol or more, since exact exchange favours it. Other singlet molecules are restricted and untested. r²SCAN has no exact exchange, and usually puts barriers too low. Spin–orbit coupling is left out, but for the levels of free O, OH and halogen atoms, which are from separate first-order PBE0 runs in our DFT code.", "thermal_terms": "Ideal gases at 1 bar, of rigid rotors with unscaled harmonic vibrations, each in one conformer. The entropy of modes under about 100 cm⁻¹ is damped by Grimme's formula. All the methods share these terms.", "rates": "Transition-state theory from the free reactants over each saddle, with Eckart's tunnelling. That is in series with their meeting, as hard spheres 5 Å across, and with the products' parting, by detailed balance with such a meeting (or for a single product, with its falling apart at kT/h). They're forward rates, in the limit of high pressure, with any complex in a steady state. An error of 10 kJ/mol changes one eightfold at 300 °C. The shared entropies' error can be tenfold too, and isn't in the spread."}, "known_errors": ["Against measurements on small molecules, ωB97M-V missed three of our five marks. Its reaction enthalpies are off by 7 kJ/mol on average (8%) in 27 cases with no transition metal, which passed, and by 20 (24%) in 14 with one, which missed. Its 16 rates of abstraction are off threefold on average, which passed. Its 12 other rates are off twentyfold, and their changes between like cases by 106%, which missed. The worst are its only two of transition metals: Ti(NMe2)4 with NH3 is ten million times too slow, for no known reason, and Fe(CO)4 with H2, which changes spin, 20,000 times too fast. Its 20 activation energies are off by 7 kJ/mol (42%), which missed. In that order CCSD(T), which lacks that Ti case, is off by 6%, 16%, elevenfold, eightfold and 21%. Four more cases have no calculated rate. Nearly all the rates are of silanes and germanes, and none is of Mo, W, Ru, Rh or Ir, nor of an exchange between centres, a silylation, an addition to an oxo or a transfer of O.", "In 47 random cases with a rate, most of them small, a separate search from other random starts gave one over ten times higher in 1 (2%), by 300,000 times, and over ten times lower in 2.", "DFT refines only the potential's lowest saddle for a stage, unless that fails. "], "molecules": {"Ni(EtCp)2": {"spin": "triplet", "other_spins_over_it_kJ_mol": {"singlet, as one determinant that mixes spins (⟨S²⟩ is 1.01 in ωB97M-V), so the pure spin's gap can be twice this": {"ωB97M-V": 42.8, "PW6B95-D3(BJ)": 38.4, "PBE0-D3(BJ)": 39.2, "r²SCAN-D4": 33.1}}, "reacting_bonds": ["C–H 1.10 Å, order 0.94"], "charges_e": ["Ni +0.22", "C -0.07"], "dipole_D": 0.49, "symmetry_number": 1}, "H": {"spin": "doublet", "dipole_D": 0.0, "symmetry_number": 1}, "Ni(cyclo[C(CHCH3)CHCHCHCH])(EtCp)": {"spin": "doublet", "charges_e": ["Ni +0.18"], "dipole_D": 0.95, "symmetry_number": 1}, "H2": {"spin": "singlet", "reacting_bonds": ["H–H 0.76 Å, order 1.00"], "dipole_D": 0.0, "symmetry_number": 2}}, "reaction_enthalpy_at_298_K_kJ_mol": {"ωB97M-V": -83.1, "PW6B95-D3(BJ)": -87.4, "PBE0-D3(BJ)": -82.2, "r²SCAN-D4": -111.4, "range": "29.2 kJ/mol, 32% of their mean size", "signs": "agree"}, "of_which_zero_point_kJ_mol": -4.6, "reaction_entropy_at_298_K_J_mol_K": 8.1, "ωB97M-V_reaction_free_energy_at_1_bar_kJ_mol": {"100 °C": -86.3, "200 °C": -87.5, "300 °C": -88.7, "400 °C": -90.0}, "paths": [{"whole_spin": "doublet", "tries": 224, "path": "The lowest found. A lower one may exist.", "stages": [{"saddle_between": "the reactants' complex and the products' complex, by descents in DFT", "imaginary_mode_cm-1": "1258i", "enthalpy_over_the_free_reactants_at_298_K_kJ_mol": {"ωB97M-V": 58.9, "PW6B95-D3(BJ)": 55.4, "PBE0-D3(BJ)": 45.9, "r²SCAN-D4": -3.4, "range": "62.3 kJ/mol, 152% of their mean size", "signs": "differ"}, "of_which_zero_point_kJ_mol": 3.8, "entropy_at_298_K_J_mol_K": -109.4, "parting": ["C–H 1.51 Å, order 0.34"], "forming": ["H–H 1.33 Å, order 0.23"], "other_bonds_between_the_two": ["Ni–H 1.47 Å, order 0.71"], "charge_on_the_first_reactants_atoms_e": 0.02, "spin_on_them": 1.0, "structure_Å": "Ni 0.00 0.00 0.00; C -1.57 3.02 1.17; H -1.55 3.48 0.17; H -0.52 2.80 1.44; H -1.97 3.76 1.88; C -2.41 1.74 1.18; H -3.46 1.99 0.96; H -2.40 1.30 2.20; C -1.96 0.69 0.20; C -2.01 -0.74 0.42; H -2.28 -1.21 1.37; C -1.62 -1.39 -0.76; H -1.52 -2.47 -0.90; C -1.31 -0.39 -1.73; H -0.95 -0.56 -2.74; C -1.56 0.89 -1.15; H -1.39 1.85 -1.64; C 3.18 -0.31 0.58; H 4.13 -0.11 0.06; H 3.24 -1.30 1.05; H 3.05 0.44 1.37; C 2.04 -0.24 -0.44; H 1.12 -0.73 0.65; H 2.07 -1.05 -1.17; C 1.69 1.04 -0.99; C 1.39 1.30 -2.39; H 1.27 0.53 -3.16; C 1.31 2.65 -2.57; H 1.10 3.17 -3.51; C 1.55 3.31 -1.29; H 1.53 4.39 -1.12; C 1.80 2.35 -0.35; H 2.02 2.51 0.71; H 0.38 0.07 1.41"}], "lowest_complexes_found": [{"what": "the reactants' complex", "enthalpy_over_the_free_reactants_at_298_K_kJ_mol": {"ωB97M-V": -68.7, "PW6B95-D3(BJ)": -69.3, "PBE0-D3(BJ)": -74.7, "r²SCAN-D4": -120.4, "range": "51.7 kJ/mol, 62% of their mean size", "signs": "agree"}, "entropy_at_298_K_J_mol_K": -115.1, "parting": ["C–H 1.10 Å, order 0.93"], "forming": ["H–H 2.38 Å, order 0.00"], "other_bonds_between_the_two": ["Ni–H 1.43 Å, order 0.88"], "charge_on_the_first_reactants_atoms_e": 0.03, "spin_on_them": 1.04}]}], "rates": {"°C": [100, 200, 300, 400], "log10_rate_constant_cm3_per_molecule_and_s": {"ωB97M-V": [-19.8, -18.1, -16.9, -16.1], "PW6B95-D3(BJ)": [-19.3, -17.7, -16.6, -15.8], "PBE0-D3(BJ)": [-18.0, -16.7, -15.7, -15.1], "r²SCAN-D4": [-11.6, -11.6, -11.5, -11.4], "range": [8.2, 6.5, 5.4, 4.7]}, "ωB97M-V_log10_chance_per_collision": [-11.2, -9.5, -8.4, -7.5], "ωB97M-V_limited_at_300_°C_by": "a saddle", "ωB97M-V_tunnelling_factor_at_the_highest_saddle": [3.2, 2.0, 1.6, 1.4]}, "run_times": ["search over shapes, conformers and spins, with the learned potential OrbMol-v2, 2 runs (32 to 33 atoms): 119 to 515 s each on 16 vCPUs (AMD EPYC, Intel Xeon).", "ωB97X-D3(BJ) relaxations and vibrations, and single points in four functionals, in PySCF, 2 runs (32 to 33 atoms): 8,956 to 12,787 s each on 16 vCPUs (AMD EPYC, Intel Xeon).", "ωB97X-D3(BJ) relaxations and vibrations, and single points in four functionals, in PySCF, 2 runs (1 to 2 atoms): 3 to 8 s each on 4 vCPUs (AMD EPYC).", "search over shapes, conformers and spins, with the learned potential OrbMol-v2 (2 atoms): 12 s on 4 vCPUs (Intel Xeon).", "search for a reaction's path, with the learned potential OrbMol-v2, 2 runs (34 atoms): 1,905 to 2,269 s each on 16 vCPUs (AMD EPYC).", "ωB97X-D3(BJ) saddle search and vibrations, and single points in four functionals, in PySCF (34 atoms): 15,750 s on 16 vCPUs (Intel Xeon).", "ωB97X-D3(BJ) relaxation of a complex, its vibrations, and single points in four functionals, in PySCF (34 atoms): 9,787 s on 16 vCPUs (Intel Xeon)."]}